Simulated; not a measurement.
{"material": "Pnma YAlO₃(100) on Ia-3 Lu₂O₃(110)", "family": "junctions of semiconductors and insulators", "design": {"substrate": "Lu2O3", "film": "YAlO3", "fit": 1}, "method": "One abrupt interface between two stoichiometric slabs in vacuum, at 0 K, with the film strained to the substrate. Indices are on the axes of each space group's standard setting. Each crystal was relaxed beforehand in r²SCAN+rVV10 in VASP. The learned potential PET-MAD ranked its faces and endings, and with D3 chose the arrangement, and but for magnetic metals and some other magnets set the film's thinning and inner displacements and each slab's far face, which DFT holds as they are. r²SCAN+rVV10 in our DFT code (PAW, 480 eV, dipole correction) relaxed up to 6 Å on each side of the interface, and the same atoms of each slab alone, for up to three pairs of endings. The values are those of the pair with the highest work of separation less the cost of its two cuts, which is the potential's less what the bare slabs gain in DFT. Band edges are those of the unstrained bulk crystals in HSE06, plus any spin–orbit shift from r²SCAN in VASP, lined up by the atoms' potentials in each slab's middle, and followed to the interface along any field there.", "check_against_measurements": {"summary": "The valence offsets were compared with published measurements on 103 pairs, whatever face was measured, and the conduction offsets on 40, many of them derived from measured gaps. They were 0.91 and 0.93 eV off (root mean square). Half of the valence offsets were within 0.38 eV, but 19 missed by over 1 eV, and the worst by 3.9 eV. Sorted afterwards, those with a face that is said to be made neutral by a partly filled plane, or with a warning of a field, did no better than predicting no change, and those with a gap of over 6 eV were about 1.2 eV off. The work and the dipole are unchecked. About a fifth of the library was added after this comparison: most of its magnets, ordered alloys and semimetals, every crystal of over 24 atoms, and those with Pr, Nd or a noble gas.", "properties": {"valence offset": {"bar": "missed, with a mean error in a change of 0.92 eV, against a bar of 0.35 and 1.76 for predicting no change", "least_change_taken_as_resolved": "0.95 eV"}, "conduction offset": {"bar": "missed, with a mean error in a change of 0.70 eV, against a bar of 0.35 and 1.42 for predicting no change", "least_change_taken_as_resolved": "0.95 eV"}}}, "warnings": ["The 4f electrons of Lu are held in the core, as for a trivalent atom, by pslibrary's PAW files with an added f projector that was set by agreement with VASP.", "Only those faces of Lu₂O₃ that have small cells were tried, so it may have one of lower energy.", "Nothing tests how far the two crystals would react in time, or whether this interface could be grown. Other faces, endings or oxygen contents can give very different values."], "caution": "Some of these results are doubtful; see the notes after them.", "substrate": {"formula": "Lu2O3", "space_group": "Ia-3", "face": "(110)", "cells_in_the_ending": 1, "outer_planes_before_relaxing": "LuO₃, Lu₃O₂ at 0.4 Å, O at 0.6 Å, Lu₃O₃ at 2.0 Å", "on_the_relaxed_bare_face": "each element's outermost atom lies at a depth of 0.0 Å for O and 0.2 Å for Lu", "hse06_gap_eV": 5.72, "r2scan_rvv10_gap_without_spin_orbit_coupling_eV": 4.64, "spin_orbit_coupling_included": true, "bare_ionisation_energy_eV": 6.21, "bare_electron_affinity_eV": 0.5}, "film": {"formula": "YAlO3", "space_group": "Pnma", "face": "(100)", "cells_in_the_ending": 1, "outer_planes_before_relaxing": "O₂, YAl₂O at 1.0 Å, YO at 1.3 Å, O₂ at 2.2 Å", "on_the_relaxed_bare_face": "each element's outermost atom lies at a depth of 0.0 Å for O, 0.6 Å for Y and 1.0 Å for Al", "note": "The lattice lengths are the unstrained crystal's, and the bare levels the strained film's.", "hse06_gap_eV": 7.36, "r2scan_rvv10_gap_without_spin_orbit_coupling_eV": 6.24, "spin_orbit_coupling_included": true, "bare_ionisation_energy_eV": 7.9, "bare_electron_affinity_eV": 0.54}, "fit": "2 cells of YAlO₃(100) on 1 of Lu₂O₃(110), with [01-1] along [1-1-1], in 74.1 Å² and 240 atoms; the film is strained by −0.9% and −1.6% in the plane and +1.2% along its normal", "values": {"valence_offset_eV": -0.74, "conduction_offset_eV": 0.9, "work_of_separation_J_per_m2": 1.99, "shortest_distance_across_A": 2.14, "interface_dipole_eV": 0.95, "alignment": "straddling (type I), with the lower conduction edge in Lu₂O₃ and the higher valence edge in Lu₂O₃"}, "standard_errors": {}, "definitions": {"valence_offset_eV": "The film's valence edge less the substrate's.", "conduction_offset_eV": "The film's conduction edge less the substrate's.", "work_of_separation_J_per_m2": "The energy to part the interface into two relaxed slabs, with the film still strained.", "shortest_distance_across_A": "The shortest distance between an atom of the substrate and one of the film.", "interface_dipole_eV": "How far joining raises the film's levels against the substrate's, from where a common vacuum level puts them."}, "search": ["the learned potential PET-MAD, with D3's dispersion, relaxed 32 placings of 2 pairs of endings, and has a work of separation of 2.00 J/m² for this one", "Lu₂O₃ ends, before relaxing and in one cell of its face, in LuO₃, Lu₃O₂ at 0.4 Å, O at 0.6 Å, Lu₃O₃ at 2.0 Å", "YAlO₃ ends, before relaxing and in one cell of its face, in O₂, YAl₂O at 1.0 Å, YO at 1.3 Å, O₂ at 2.2 Å"], "other_endings": ["in the same DFT with Lu₂O₃ ending in Lu₃O₃, LuO₃ at 0.4 Å, LuO₃ at 1.8 Å, Lu₃O₂ at 2.2 Å, which ranks 0.08 J/m² behind: valence offset −1.35 eV, conduction offset +0.29 eV, dipole +0.54 eV and work of separation 1.92 J/m², with a bare ionisation energy of 6.01 eV for Lu₂O₃ and O–Lu nearest across (its joined cell's furthest atom, of O, moved 0.43 Å)"], "bonding": "shortest distance across 2.14 Å (O–Lu, the film's atom first); contacts within 1.17 times their covalent radii and 0.7 Å of both atoms' shortest: O–Lu 5.4 per nm² at 2.14–2.20 Å, Y–O 4.0 per nm² at 2.22–2.39 Å", "structure": {"cell_A": [[8.868, 0.0, 0.0], [-2.956, 8.36, 0.0], [0.0, 0.0, 50.4]], "symbols": "Lu O O O Lu Lu O O O Lu O Lu O O Lu Lu O O Lu O Lu O O O Lu Lu O O O Lu O Lu O O Lu Lu O O Lu O Lu O O O Lu Lu O O O Lu O Lu O O Lu Lu O O Lu O Lu O O O Lu Lu O O O Lu O Lu O O Lu Lu O O Lu O Lu O O O Lu Lu O O O Lu O Lu O O Lu Lu O O Lu O O O Y O Al Al O Y O O O O Y O Al Al O Y O O O O Y O Al Al O Y O O O O Y O Al Al O Y O O O O Y O Al Al O Y O O O O Y O Al Al O Y O O O O Y O Al Al O Y O O O O Y O Al Al O Y O O O O Y O Al Al O Y O O O O Y O Al Al O Y O O O O Y O Al Al O Y O O O O Y O Al Al O Y O O O O Y O Al Al O Y O O O O Y O Al Al O Y O O", "substrate_atoms": 100, "positions_from_the_learned_potential_A": [[1.67, 4.94, 6.98], [5.23, 7.74, 6.91], [4.97, 0.75, 6.9], [3.8, 4.96, 6.98], [4.21, 2.81, 7.17], [-1.71, 7.02, 7.19], [6.28, 3.16, 7.3], [1.95, 2.93, 7.25], [-0.44, 5.33, 7.07], [7.05, 1.13, 7.35], [-0.74, 8.27, 8.51], [4.24, 6.38, 8.48], [1.95, 6.17, 8.64], [-0.46, 2.19, 8.8], [-1.44, 4.14, 8.73], [1.44, 8.33, 8.82], [6.37, 6.11, 8.91], [3.9, 2.1, 9.16], [1.64, 1.95, 9.12], [6.57, 0.08, 9.17], [-1.29, 7.15, 10.48], [6.37, 3.15, 10.52], [3.95, 5.44, 10.5], [-0.45, 5.08, 10.62], [1.68, 5.51, 10.71], [7.56, 1.33, 10.69], [1.97, 3.37, 10.78], [0.81, 7.6, 10.86], [0.82, 0.75, 10.87], [4.25, 3.29, 10.93], [3.79, 8.36, 12.2], [7.19, 4.32, 12.28], [-2.25, 6.5, 12.28], [3.66, 1.77, 12.43], [4.43, 6.27, 12.52], [1.48, 2.09, 12.52], [-0.7, 2.41, 12.6], [2.25, 6.04, 12.75], [1.67, 8.22, 12.76], [5.08, 4.18, 12.84], [7.59, 0.91, 14.09], [2.12, 3.41, 14.16], [-0.83, 4.95, 14.17], [0.97, 0.82, 14.25], [-1.67, 7.04, 14.33], [4.24, 2.86, 14.33], [0.45, 7.46, 14.41], [4.94, 7.13, 14.48], [5.46, 1.05, 14.49], [1.28, 5.36, 14.57], [5.21, 4.09, 15.82], [1.28, 2.23, 15.9], [7.9, 2.05, 15.9], [2.51, 6.41, 16.05], [4.43, -0.0, 16.14], [-1.48, 4.18, 16.14], [3.4, 1.95, 16.22], [-1.98, 6.31, 16.37], [4.63, 6.13, 16.38], [0.7, 4.27, 16.46], [4.63, 3.0, 17.71], [0.45, 7.31, 17.79], [0.97, 1.23, 17.79], [5.46, 0.9, 17.87], [7.59, 1.32, 17.95], [1.67, 5.5, 17.95], [4.94, 7.54, 18.03], [6.74, 3.41, 18.11], [3.79, 4.95, 18.11], [-1.67, 7.45, 18.19], [0.81, 4.18, 19.43], [4.24, 0.15, 19.55], [3.68, 2.34, 19.55], [6.63, 5.95, 19.7], [1.47, 2.09, 19.76], [4.45, 6.26, 19.79], [2.27, 6.61, 19.84], [8.13, 1.81, 20.01], [-1.29, 4.02, 20.0], [-0.84, 8.35, 20.13], [1.71, 5.12, 21.34], [5.08, 7.55, 21.53], [5.05, 0.79, 21.48], [3.96, 5.0, 21.51], [4.24, 2.87, 21.66], [-1.67, 7.04, 21.68], [6.35, 3.29, 21.7], [2.03, 2.98, 21.7], [-0.44, 5.23, 21.76], [7.19, 1.14, 21.91], [-0.71, 8.29, 23.09], [4.18, 6.44, 23.24], [2.02, 6.26, 23.08], [-0.38, 2.28, 23.11], [-1.39, 4.12, 23.28], [1.46, 8.27, 23.37], [6.34, 5.97, 23.67], [3.84, 2.22, 23.87], [1.62, 1.88, 23.43], [6.61, 0.11, 23.86], [-0.49, 5.84, 43.49], [5.63, 7.79, 43.5], [0.63, 4.06, 42.88], [5.25, 4.33, 42.8], [3.52, 4.87, 42.49], [6.33, 2.88, 42.49], [1.94, 5.92, 42.61], [6.49, 6.09, 42.37], [-1.29, 3.98, 41.5], [1.19, 2.23, 41.51], [-0.26, 6.45, 40.92], [-2.74, 8.2, 40.92], [8.02, 1.99, 40.22], [6.23, 5.72, 40.02], [5.01, 7.11, 39.9], [-0.93, 5.03, 39.9], [0.81, 4.32, 39.8], [-0.94, 8.12, 39.55], [7.35, 3.61, 38.77], [0.91, 1.89, 38.77], [-0.57, 6.06, 38.3], [5.87, 7.79, 38.3], [0.53, 3.93, 37.5], [5.25, 4.33, 37.31], [3.52, 5.03, 37.19], [6.48, 2.94, 37.19], [1.8, 5.72, 37.08], [6.52, 6.13, 36.89], [-1.25, 3.99, 36.09], [1.18, 2.26, 36.09], [-0.3, 6.45, 35.61], [-2.73, 8.17, 35.61], [7.99, 1.95, 34.82], [6.23, 5.72, 34.62], [5.0, 7.12, 34.51], [-0.91, 5.03, 34.51], [0.81, 4.33, 34.39], [-0.95, 8.11, 34.2], [7.34, 3.61, 33.4], [0.91, 1.89, 33.4], [-0.57, 6.06, 32.92], [5.87, 7.79, 32.93], [0.53, 3.93, 32.13], [5.25, 4.33, 31.94], [3.52, 5.03, 31.82], [6.48, 2.94, 31.82], [1.8, 5.72, 31.71], [6.52, 6.13, 31.51], [-1.25, 4.0, 30.73], [1.2, 2.27, 30.74], [-0.3, 6.45, 30.23], [-2.75, 8.19, 30.2], [7.96, 1.9, 29.48], [6.24, 5.75, 29.24], [4.98, 7.13, 29.06], [-0.91, 5.04, 29.14], [0.82, 4.35, 29.01], [-0.96, 8.09, 28.82], [7.33, 3.6, 28.12], [0.91, 1.86, 28.14], [-0.6, 6.03, 27.45], [5.8, 7.78, 27.37], [0.54, 3.95, 26.76], [5.17, 4.17, 26.47], [3.48, 5.13, 26.6], [6.62, 3.0, 26.58], [1.76, 5.68, 26.31], [6.42, 6.03, 25.88], [-1.3, 4.12, 25.46], [1.38, 2.28, 25.53], [5.42, 1.66, 43.49], [2.67, 3.6, 43.5], [3.58, 8.24, 42.88], [2.29, 0.15, 42.8], [0.57, 0.69, 42.49], [0.42, 7.06, 42.49], [7.85, 1.74, 42.61], [3.54, 1.91, 42.37], [1.67, 8.16, 41.5], [4.14, 6.41, 41.51], [5.65, 2.27, 40.92], [3.17, 4.02, 40.92], [2.11, 6.17, 40.22], [3.28, 1.54, 40.02], [2.05, 2.92, 39.9], [4.99, 0.85, 39.9], [6.72, 0.14, 39.8], [4.97, 3.93, 39.55], [1.44, 7.79, 38.77], [3.87, 6.07, 38.77], [5.34, 1.88, 38.3], [2.91, 3.61, 38.3], [3.48, 8.11, 37.5], [2.29, 0.15, 37.31], [0.57, 0.85, 37.19], [0.57, 7.12, 37.19], [7.71, 1.54, 37.08], [3.56, 1.95, 36.89], [1.7, 8.17, 36.09], [4.14, 6.45, 36.09], [5.61, 2.27, 35.61], [3.18, 3.99, 35.61], [2.08, 6.13, 34.82], [3.28, 1.54, 34.62], [2.05, 2.94, 34.51], [5.0, 0.85, 34.51], [6.73, 0.15, 34.39], [4.96, 3.93, 34.2], [1.43, 7.79, 33.4], [3.87, 6.07, 33.4], [5.34, 1.88, 32.92], [2.91, 3.61, 32.93], [3.48, 8.11, 32.13], [2.29, 0.15, 31.94], [0.57, 0.85, 31.82], [0.57, 7.12, 31.82], [7.71, 1.54, 31.71], [3.56, 1.95, 31.51], [1.71, 8.18, 30.74], [4.14, 6.46, 30.73], [5.63, 2.26, 30.21], [3.18, 3.99, 30.24], [2.1, 6.15, 29.49], [3.3, 1.56, 29.23], [2.05, 2.94, 29.15], [5.02, 0.82, 29.08], [6.72, 0.13, 28.95], [4.96, 3.92, 28.82], [1.33, 7.76, 28.15], [3.88, 5.98, 28.12], [5.4, 1.85, 27.43], [2.89, 3.6, 27.49], [3.58, 8.23, 26.25], [2.18, 0.04, 26.49], [0.59, 0.99, 26.59], [0.66, 7.12, 26.62], [7.79, 1.64, 26.29], [3.57, 1.9, 26.04], [1.52, 8.25, 25.53], [4.22, 6.28, 25.44]], "relaxed_positions_A": [[1.67, 4.94, 6.98], [5.23, 7.74, 6.91], [4.97, 0.75, 6.9], [3.8, 4.96, 6.98], [4.21, 2.81, 7.17], [-1.71, 7.02, 7.19], [6.28, 3.16, 7.3], [1.95, 2.93, 7.25], [-0.44, 5.33, 7.07], [7.05, 1.13, 7.35], [-0.74, 8.27, 8.51], [4.24, 6.38, 8.48], [1.95, 6.17, 8.64], [-0.46, 2.19, 8.8], [-1.44, 4.14, 8.73], [1.44, 8.33, 8.82], [6.37, 6.11, 8.91], [3.9, 2.1, 9.16], [1.64, 1.95, 9.12], [6.57, 0.08, 9.17], [-1.29, 7.15, 10.48], [6.37, 3.15, 10.52], [3.95, 5.44, 10.5], [-0.45, 5.08, 10.62], [1.68, 5.51, 10.71], [7.56, 1.33, 10.69], [1.97, 3.37, 10.78], [0.81, 7.6, 10.86], [0.82, 0.75, 10.87], [4.25, 3.29, 10.93], [3.79, 8.36, 12.2], [7.19, 4.32, 12.28], [-2.25, 6.5, 12.28], [3.66, 1.77, 12.43], [4.43, 6.27, 12.52], [1.48, 2.09, 12.52], [-0.7, 2.41, 12.6], [2.25, 6.04, 12.75], [1.67, 8.22, 12.76], [5.08, 4.18, 12.84], [7.59, 0.91, 14.09], [2.12, 3.41, 14.16], [-0.83, 4.95, 14.17], [0.97, 0.82, 14.25], [-1.67, 7.04, 14.33], [4.24, 2.86, 14.33], [0.45, 7.46, 14.41], [4.94, 7.13, 14.48], [5.46, 1.05, 14.49], [1.28, 5.36, 14.57], [5.21, 4.09, 15.82], [1.28, 2.23, 15.9], [7.9, 2.05, 15.9], [2.51, 6.41, 16.05], [4.43, 0.0, 16.14], [-1.48, 4.18, 16.14], [3.4, 1.95, 16.22], [-1.98, 6.31, 16.37], [4.63, 6.13, 16.38], [0.7, 4.27, 16.46], [4.63, 3.0, 17.71], [0.45, 7.31, 17.79], [0.97, 1.23, 17.79], [5.46, 0.9, 17.87], [7.59, 1.32, 17.95], [1.67, 5.5, 17.95], [4.94, 7.54, 18.03], [6.74, 3.41, 18.11], [3.79, 4.95, 18.11], [-1.67, 7.45, 18.19], [0.82, 4.17, 19.42], [4.23, 0.15, 19.52], [3.67, 2.32, 19.53], [6.62, 5.95, 19.69], [1.47, 2.09, 19.73], [4.45, 6.26, 19.77], [2.27, 6.61, 19.82], [8.15, 1.84, 19.99], [-1.28, 4.02, 19.98], [-0.85, 8.36, 20.1], [1.72, 5.11, 21.31], [5.08, 7.56, 21.48], [5.05, 0.8, 21.44], [3.95, 4.99, 21.47], [4.23, 2.87, 21.61], [-1.68, 7.02, 21.64], [6.35, 3.28, 21.66], [2.04, 2.98, 21.66], [-0.43, 5.22, 21.73], [7.19, 1.15, 21.87], [-0.7, 8.29, 23.03], [4.18, 6.45, 23.17], [2.03, 6.29, 23.0], [-0.39, 2.28, 23.06], [-1.39, 4.12, 23.22], [1.46, 8.27, 23.31], [6.34, 5.97, 23.59], [3.82, 2.2, 23.79], [1.62, 1.86, 23.37], [6.6, 0.11, 23.79], [-0.49, 5.85, 43.44], [5.63, 7.79, 43.44], [0.62, 4.07, 42.82], [5.24, 4.33, 42.74], [3.52, 4.88, 42.44], [6.33, 2.89, 42.43], [1.93, 5.92, 42.55], [6.49, 6.1, 42.32], [-1.29, 3.99, 41.45], [1.19, 2.24, 41.45], [-0.27, 6.46, 40.86], [-2.74, 8.21, 40.86], [8.02, 1.99, 40.16], [6.23, 5.73, 39.96], [5.01, 7.11, 39.84], [-0.93, 5.04, 39.84], [0.81, 4.33, 39.74], [-0.95, 8.12, 39.49], [7.35, 3.62, 38.71], [0.91, 1.9, 38.71], [-0.57, 6.07, 38.24], [5.87, 7.79, 38.24], [0.53, 3.93, 37.44], [5.25, 4.34, 37.25], [3.52, 5.03, 37.14], [6.48, 2.94, 37.14], [1.8, 5.73, 37.02], [6.51, 6.13, 36.83], [-1.26, 3.99, 36.03], [1.18, 2.27, 36.03], [-0.3, 6.45, 35.55], [-2.74, 8.17, 35.56], [7.99, 1.95, 34.76], [6.23, 5.73, 34.57], [5.0, 7.12, 34.45], [-0.91, 5.03, 34.45], [0.81, 4.34, 34.33], [-0.95, 8.11, 34.14], [7.34, 3.61, 33.35], [0.91, 1.89, 33.35], [-0.57, 6.07, 32.87], [5.87, 7.79, 32.87], [0.53, 3.93, 32.07], [5.25, 4.34, 31.88], [3.52, 5.03, 31.77], [6.48, 2.94, 31.77], [1.8, 5.73, 31.65], [6.51, 6.13, 31.46], [-1.26, 4.01, 30.68], [1.2, 2.28, 30.68], [-0.3, 6.46, 30.18], [-2.75, 8.19, 30.14], [7.96, 1.91, 29.43], [6.24, 5.76, 29.17], [4.98, 7.14, 29.0], [-0.91, 5.05, 29.08], [0.82, 4.36, 28.96], [-0.96, 8.1, 28.76], [7.33, 3.62, 28.06], [0.91, 1.87, 28.08], [-0.6, 6.04, 27.4], [5.8, 7.79, 27.3], [0.54, 3.96, 26.71], [5.17, 4.17, 26.4], [3.48, 5.14, 26.54], [6.62, 3.0, 26.53], [1.76, 5.7, 26.25], [6.41, 6.03, 25.82], [-1.31, 4.13, 25.4], [1.39, 2.28, 25.46], [5.42, 1.67, 43.44], [2.67, 3.61, 43.44], [3.58, 8.25, 42.82], [2.29, 0.15, 42.74], [0.56, 0.7, 42.44], [0.42, 7.07, 42.43], [7.85, 1.74, 42.55], [3.54, 1.92, 42.32], [1.67, 8.17, 41.45], [4.14, 6.42, 41.45], [5.65, 2.28, 40.86], [3.17, 4.03, 40.86], [2.11, 6.17, 40.16], [3.27, 1.55, 39.96], [2.05, 2.93, 39.84], [4.98, 0.86, 39.84], [6.72, 0.15, 39.74], [4.97, 3.94, 39.49], [1.44, 7.8, 38.71], [3.87, 6.08, 38.71], [5.34, 1.89, 38.24], [2.91, 3.61, 38.24], [3.48, 8.11, 37.44], [2.29, 0.16, 37.25], [0.57, 0.85, 37.14], [0.57, 7.12, 37.14], [7.71, 1.55, 37.02], [3.56, 1.95, 36.83], [1.7, 8.18, 36.03], [4.13, 6.45, 36.03], [5.61, 2.27, 35.55], [3.18, 3.99, 35.56], [2.08, 6.13, 34.76], [3.27, 1.55, 34.57], [2.04, 2.94, 34.45], [5.0, 0.85, 34.45], [6.72, 0.16, 34.33], [4.96, 3.93, 34.14], [1.43, 7.79, 33.35], [3.86, 6.07, 33.35], [5.34, 1.89, 32.87], [2.91, 3.61, 32.87], [3.48, 8.11, 32.07], [2.29, 0.16, 31.88], [0.57, 0.85, 31.77], [0.57, 7.12, 31.77], [7.71, 1.55, 31.65], [3.56, 1.95, 31.46], [1.7, 8.19, 30.68], [4.14, 6.46, 30.67], [5.63, 2.27, 30.15], [3.18, 3.99, 30.18], [2.1, 6.16, 29.43], [3.3, 1.57, 29.16], [2.05, 2.95, 29.09], [5.03, 0.83, 29.02], [6.72, 0.14, 28.91], [4.96, 3.93, 28.76], [1.33, 7.77, 28.09], [3.88, 5.99, 28.06], [5.4, 1.85, 27.37], [2.89, 3.61, 27.43], [3.58, 8.23, 26.16], [2.18, 0.05, 26.44], [0.59, 1.0, 26.54], [0.66, 7.13, 26.57], [7.79, 1.65, 26.23], [3.57, 1.91, 25.97], [1.5, 8.26, 25.46], [4.22, 6.27, 25.36]], "largest_force_eV_per_A": 0.031}, "notes_on_the_results": {"known_limit": "Where our DFT code holds a lanthanide's 4f shell in the core, it uses pslibrary's PAW files with an added f projector. That projector was set by agreement with VASP, so a repeat in VASP isn't wholly independent. "}, "run_times": ["structure search with the learned potential PET-MAD and D3 (240 atoms): 744 s on 16 vCPUs (AMD EPYC).", "r²SCAN+rVV10 potentials and edges of a bulk crystal in our DFT code (40 atoms): 13 s on 16 vCPUs (AMD EPYC).", "HSE06 band edges of a bulk crystal in our DFT code (40 atoms): 102 s on 60 vCPUs (AMD EPYC).", "r²SCAN+rVV10 potentials and edges of a bulk crystal in our DFT code (20 atoms): 11 s on 16 vCPUs (AMD EPYC).", "HSE06 band edges of a bulk crystal in our DFT code (20 atoms): 8 s on 16 vCPUs (AMD EPYC).", "r²SCAN+rVV10 relaxation of a slab in our DFT code, 4 runs (100 to 240 atoms): 168 to 1,475 s each on 16 vCPUs (AMD EPYC, Intel Xeon).", "r²SCAN+rVV10 single point of a slab in our DFT code, 2 runs (240 atoms): 451 to 703 s each on 60 vCPUs (AMD EPYC, Intel Xeon).", "r²SCAN+rVV10 single point of a slab in our DFT code, 2 runs (100 atoms): 242 to 413 s each on 16 vCPUs (AMD EPYC, Intel Xeon).", "r²SCAN+rVV10 relaxation of a slab in our DFT code (140 atoms): 106 s on 16 vCPUs (Intel Xeon).", "r²SCAN+rVV10 single point of a slab in our DFT code (140 atoms): 124 s on 16 vCPUs (Intel Xeon)."]}